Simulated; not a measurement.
{"film": "amorphous InGaZnO₄ of low density (5.53 g/cm³)", "defect": "one F in place of an O", "series": "F atoms in place of O in amorphous InGaZnO₄ of low density (5.53 g/cm³), from site to site", "method": "Plane-wave PAW DFT in our DFT code, at the one k-point (¼, ¼, ¼) and at the film's own fixed lattice. r²SCAN found the structures, with the middle of a smooth cutoff at 330 eV in the searches and then at 540 eV. HSE06, DD-PBE0 and HISS are single points at those structures, at 510 eV. DD-PBE0 has 1/ε∞ = 0.292 of exact exchange, by the film's calculated ε∞, and HISS is a double range-separated hybrid. An even number of electrons was relaxed without spin, and then tested for a lower magnetic state in r²SCAN, but not in the hybrids. \"HSE06, relaxed\" is no single point, but has each structure converged again in HSE06. At each charge DFT relaxed starting structures about the site. Where a first round of those gave a form of the wanted sort, with an even number of electrons, a learned potential proposed more. The lowest form of that sort was taken, which needn't be the lowest in the cell. Where hops were searched, it then settled, step by step, into any lower minimum that it reaches with its charge kept, either over less than 0.2 eV or, if that minimum is no hop away, by a way no higher than its lowest hop. The film wasn't annealed about it. At +1 it's the ion F⁻ at the chosen O's site, or within 2.5 Å of it. At −1, r²SCAN searched for a form that traps two further electrons on metals, of which one lies within 4.2 Å of that site or of the ion. Where there is none, or the level (+1/−1) lies over the conduction edge, it's a shallow donor as far as this search shows, and any such trap is at most metastable. Its starts had the ion at or beside its site, so that form and level are for an ion that has had no time to diffuse away. Parting into a neutral vacancy and a distant ion is often lower, and is estimated apart, where both were calculated. That adds the vacancy's formation energy to that of the added ion that is its cell's lowest in r²SCAN, with no interaction or barrier. Charge 0 wasn't searched, since all three traps of one electron that we tested gave it to the band in a larger cell. A hop moves the defect by over 1.5 Å, or changes which anions are bonded to each other. It keeps its charge all the way, and in r²SCAN has a barrier back of at least 0.15 eV. Ways on which the charge leaves for a band weren't aimed at, and don't count. A move of under 2.5 Å counts only if the ion both loses a metal and gains one. Changing places with an O was hardly searched. A hop may only cross the void that it's in, and leaving that can take several times as much, so the lowest doesn't show how mobile it is. Its hops were aimed at places between the film's atoms. Most leave its own site vacant, though an O may move in. Those by way of a second vacancy, which may be far lower, weren't searched. A hop's barrier is r²SCAN's highest saddle over the start, with no zero-point energy or correction for images. Where it has several, those within 0.1 eV of that one were tested too, and some lower ones, as where its prefactor is large. Its rate adds the waiting time over any of them that lengthens the wait by a quarter or more in some method. An untested one may still be the slowest. A rate is along that one way, and counts no time in any minimum but the start. A hop's end may fall further. A single hop may be undone, so these aren't the activation energies of diffusion. Climbing-image nudged elastic bands (NEBs) ran towards the likeliest neighbouring minima. A saddle was sought at each hump, and any that converged was relaxed down both sides, until saddles, or NEBs with no hump, joined the two ends, or a few rounds had run. The lowest hops found are given, with each sort of end in turn. Rates are from harmonic transition-state theory with quantum modes and no thermal expansion, times Skodje and Truhlar's tunnelling factor for a parabolic barrier. A prefactor is one saddle's rate divided by exp(−barrier/kT), so it includes the zero-point energy, which the barrier leaves out. Every method's rate has r²SCAN's prefactor, in which any other mode within 15 cm⁻¹ of zero counts as 15. The modes are the whole cell's, at the lower cutoff. Structures and charges are r²SCAN's. A way that was still unjoined after a few rounds of NEBs was dropped, unless those put it under every joined hop, in which case more were run. In, Ga and Zn count as bonded to O, F or N within 2.65, 2.35 and 2.5 Å, and to Cl within 0.35 more. Two anions are bonded within 2.1 Å, or 2.3 with Cl. A metal's count of O leaves out an added O₂. Its bond to O is broken or made if it passes that length by 0.15 Å on both sides.", "film's_making": "The film is modelled by 8 cubic, periodic and stoichiometric cells of 168 atoms, with no surface and no hydrogen of their own. A learned potential cooled each from a melt, at 10 K/ps from 1,900 to 700 K, in a swollen box that it then released, which left it less dense, with wider voids. r²SCAN relaxed the cells to zero pressure, though a cube keeps a shear stress of about 1 GPa, and aged them: it put a vacancy (neutral, and +2) or a proton at each O, or a hydride beside each metal atom, relaxed, undid that and relaxed again, and kept any form that was over 0.04 eV lower with no O–O or metal–metal bond. A wider search can still find lower ones. A sputtered or ALD film isn't made so, and its structure may differ.", "known_errors": "At 14 sites of seven such defects in two compositions, r²SCAN's search was repeated with about twice the starts and paths. Two, of F and Cl in an O's place, found lower starts and hadn't ended. Of the others' 14 lowest barriers, eight stayed within 0.05 eV, and six fell, by 3 to 23%, so a lower hop is often missed. Converged again in cells four times as large, in r²SCAN at the lower cutoff, 13 barriers moved by 0.06 eV (root mean square; 4% of their mean), and one of them by about 20%. Another, which moves 26 atoms, didn't converge there. At the same structures, 94 r²SCAN barriers, none of them O₂'s, differed in VASP by 0.05 eV (root mean square; 4% of their mean), and the oxide ion's by 9%. Against the RPA at the same structures, 131 barriers of F, Cl, N₂ and the oxide ion differed by 8% in r²SCAN, 4% in HSE06, 5% in DD-PBE0 and 14% in HISS (root mean squares, over their mean of 1.3 eV). These defects' prefactors weren't tested, and nor was the harmonic approximation.", "lab_check": "We know of no measured barrier or rate that is surely this defect's, so these values are unchecked.", "cell": {"atoms": "In24 Ga24 Zn24 O96", "side_Å": 13.09, "film's_density_g/cm³": 5.53}, "site": "cell 5, site 152 (In2Zn2), an O that was chosen at random, apart from its cell's others", "charges": [{"charge": "+1", "start": {"it_is": "a fluoride ion", "its_anions": [{"atom": "F", "its_metals_(and_how_many_O_each_has)": "In at 2.17 Å (4 O), In at 2.27 Å (4 O), Zn at 2.35 Å (4 O)", "Bader_charge_e": -0.8}]}, "search": "18 relaxations at neighbouring places, 9 NEBs and 14 saddles, some of which may be the same", "hops": [{"hop": "F moves to another place", "its_move_Å": 3.82, "its_metals": {"kept": "none", "lost": "In2Zn", "gained": "InGaZn"}, "from_its_site_at_the_start_and_the_end_Å": [0.1, 3.8], "an_O_ends_within_1_Å_of_where_it_was": false, "saddles_on_the_way": 2, "film's_change": {"furthest_move": "F by 3.82 Å", "move_over_0.5_Å": "1 F, 4 O, 2 Zn and 1 In", "bonds_broken": "3 Zn–O", "bonds_made": "1 In–O and 4 Zn–O"}, "saddle": {"its_unstable_mode_moves_most": "F", "its_anions": [{"atom": "F", "its_metals_(and_how_many_O_each_has)": "Zn at 2.03 Å (3 O), In at 2.26 Å (6 O), Zn at 2.45 Å (4 O)", "Bader_charge_e": -0.81}], "atoms_within_3.5_Å_of_the_moving_F_xyz": "F 0.00 0.00 0.00; Zn -0.36 0.01 -2.00; In 0.55 0.04 2.20; O 0.40 -1.96 1.40; Zn 1.54 -1.88 -0.33; O -0.69 1.72 1.69; O 1.44 -0.76 -1.91; O -0.70 1.97 -1.62; Ga -0.59 2.67 0.16; Ga -1.47 -2.17 1.17; O -1.80 -0.77 2.45; O -2.59 -1.79 -0.22; Ga -2.27 1.07 2.42", "imaginary_wavenumber_cm⁻¹": 97}, "end": {"it_is": "a fluoride ion", "its_anions": [{"atom": "F", "its_metals_(and_how_many_O_each_has)": "Zn at 2.02 Å (3 O), Ga at 2.13 Å (4 O), In at 2.33 Å (5 O)", "Bader_charge_e": -0.8}]}, "end_over_the_start_eV": {"r²SCAN": 0.77, "HSE06": 0.87, "DD-PBE0": 0.91, "HISS": 1.1, "HSE06, relaxed": 0.87}, "barrier_eV": {"r²SCAN": 1.65, "HSE06": 1.72, "DD-PBE0": 1.76, "HISS": 1.93, "HSE06, relaxed": 1.72}, "barrier's_range_across_methods": {"eV": 0.28, "percent_of_their_mean": 16}, "zero-point_change_eV": -0.06, "rates": {"100 °C": {"prefactor_THz": 40.0, "log10_of_the_rate_per_second": {"r²SCAN": -8.7, "HSE06": -9.6, "DD-PBE0": -10.2, "HISS": -12.5, "HSE06, relaxed": -9.6}, "range_in_decades": 3.7}, "250 °C": {"prefactor_THz": 32.0, "log10_of_the_rate_per_second": {"r²SCAN": -2.4, "HSE06": -3.0, "DD-PBE0": -3.5, "HISS": -5.1, "HSE06, relaxed": -3.1}, "range_in_decades": 2.7}, "400 °C": {"prefactor_THz": 30.0, "log10_of_the_rate_per_second": {"r²SCAN": 1.1, "HSE06": 0.6, "DD-PBE0": 0.3, "HISS": -1.0, "HSE06, relaxed": 0.6}, "range_in_decades": 2.1}}}], "barriers_of_the_other_hops_that_were_found,_in_r²SCAN_at_the_lower_cutoff_eV": [1.82, 1.96, 2.88]}], "note_on_the_runs": "A run of rough relaxations has up to four, with the time of all and the steps of the longest.", "run_times": ["rough r²SCAN relaxations of a search, in our DFT code, 5 runs (168 atoms): 783 to 1,798 s each on 4 vCPUs (AMD EPYC, Intel Xeon).", "rough r²SCAN bands, with their saddles and descents, in our DFT code, 9 runs (168 atoms): 2,163 to 6,208 s each on 4 vCPUs (AMD EPYC, Intel Xeon).", "r²SCAN saddle search and single point, in our DFT code (168 atoms): 281 s on 8 vCPUs (AMD EPYC).", "single points in HSE06, DD-PBE0, HISS, with the search for lower states, in our DFT code, 2 runs (168 atoms): 45 to 73 s each on one H100.", "HSE06 saddle search and single point, in our DFT code (168 atoms): 34 s on one H100.", "r²SCAN relaxation and single point, in our DFT code (168 atoms): 226 s on 8 vCPUs (AMD EPYC).", "HSE06 relaxation and single point, in our DFT code (168 atoms): 30 s on one H100.", "the whole cell's rough r²SCAN force constants, by finite differences, in our DFT code, 2 runs (168 atoms): 244 to 246 s each on one H100."]}